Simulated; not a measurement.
{"series": "Adsorption of HfCp2Cl2 on H-ended (100) faces", "what_changes": "the semiconductor", "about": "These values are gathered from the members' own records, and the series may have further members that aren't given here. A pair of members is compared in the methods that have both. The methods disagree on it if two put it in opposite orders, each by more than any stated margin, and it's otherwise too close to tell if one is within that margin. Signs are counted likewise. A percentage is null where the mean size is within the margin. Agreement between methods doesn't show that they're right.", "quantities": [{"quantity": "adsorption energy, in eV", "methods_and_checks": ["Plane-wave PAW DFT, with one adsorbate in a periodic slab's cell. A learned potential proposed the poses, r²SCAN+rVV10 relaxed the best, and the other functionals took its lowest structure, which they relaxed again on metals and left as it was elsewhere, so another form may be lower in them. Each value is for the lowest structure found in which the adsorbate stays whole, counted from the clean slab and the free adsorbate, and is negative for binding. A member that reacted in every start, or in effect in its lowest structure, is missing. Reactions weren't searched for and no barrier was calculated, so a member with no remark on a lower product may be only metastable too. Members can also differ in their cell, as each one's coverage shows, and unlike surfaces in their slab's thickness and in how fully they're ended."], "members": [{"member": "diamond(100)-(2×1), with one H on each dimer atom", "note": "1.0 per nm²; no bond to the surface; without the slab its periodic images attract it by 0.05 eV in r²SCAN+rVV10; its class is unchecked against measurements", "r²SCAN+rVV10": -0.65, "rev-vdW-DF2": -0.54, "RPBE-D3": -0.61, "HSE06-D3": -0.7, "ωB97M-V": -0.79}, {"member": "Si(100)-(2×1), with one H on each dimer atom", "note": "0.8 per nm²; no bond to the surface; its class is unchecked against measurements", "r²SCAN+rVV10": -0.56, "rev-vdW-DF2": -0.54, "RPBE-D3": -0.54, "HSE06-D3": -0.75, "ωB97M-V": -0.74}, {"member": "Si₀.₅Ge₀.₅(100)-(2×1), with one H on each dimer atom", "note": "0.8 per nm²; no bond to the surface; its class is unchecked against measurements", "r²SCAN+rVV10": -0.59, "rev-vdW-DF2": -0.55, "RPBE-D3": -0.58, "HSE06-D3": -0.79, "ωB97M-V": -0.77}], "agreement": {"margin": 0.05, "all methods": {"on_each_member's_sign": {"agree": 3, "disagree": 0}, "on_each_pair's_order": {"agree": 0, "disagree": 1, "too_close_to_tell": 2}}, "rev-vdW-DF2 against r²SCAN+rVV10": {"on_each_member's_sign": {"agree": 3, "disagree": 0}, "on_each_pair's_order": {"agree": 0, "disagree": 0, "too_close_to_tell": 3}, "mean_difference": 0.0567, "mean_absolute_difference_as_percent_of_the_mean_size": 9.4, "mean_absolute_difference_in_changes_between_members_as_percent_of_their_mean_size": 100.0}, "RPBE-D3 against r²SCAN+rVV10": {"on_each_member's_sign": {"agree": 3, "disagree": 0}, "on_each_pair's_order": {"agree": 1, "disagree": 0, "too_close_to_tell": 2}, "mean_difference": 0.0233, "mean_absolute_difference_as_percent_of_the_mean_size": 3.9, "mean_absolute_difference_in_changes_between_members_as_percent_of_their_mean_size": 33.3}, "HSE06-D3 against r²SCAN+rVV10": {"on_each_member's_sign": {"agree": 3, "disagree": 0}, "on_each_pair's_order": {"agree": 0, "disagree": 1, "too_close_to_tell": 2}, "mean_difference": -0.147, "mean_absolute_difference_as_percent_of_the_mean_size": 24.4, "mean_absolute_difference_in_changes_between_members_as_percent_of_their_mean_size": 166.7}, "ωB97M-V against r²SCAN+rVV10": {"on_each_member's_sign": {"agree": 3, "disagree": 0}, "on_each_pair's_order": {"agree": 0, "disagree": 0, "too_close_to_tell": 3}, "mean_difference": -0.167, "mean_absolute_difference_as_percent_of_the_mean_size": 27.8, "mean_absolute_difference_in_changes_between_members_as_percent_of_their_mean_size": 44.4}}}]}